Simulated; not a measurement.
{"material": "amorphous Si₆₆La₂₂Al₁₂ oxynitride with 36% N", "family": "silicate, aluminate and oxynitride glasses", "design": {"Al": 12, "Mg": 0, "Sr": 0, "La": 22, "Y": 0, "Sc": 0, "Ta": 0, "Ti": 0, "nitrogen": 36}, "nominal_atomic_percent": {"Si": 25.87, "La": 8.62, "Al": 4.7, "O": 38.91, "N": 21.89}, "method": "One small cell of this glass, which a learned potential quenched from the melt. r²SCAN in the DFT code relaxed the atoms without spin, in a cell whose volume the potential had set, and HSE06 was run on the result. A gap lies between a cell's highest filled and lowest empty levels at Γ, so tail and defect states count. The formation energy is from the elements' crystals and O₂ and N₂ molecules, with no correction. The quench is many orders of magnitude faster than any real melt's, and the glass has no hydrogen or pores, so a deposited film may be denser or lighter. This composition may crystallise, unmix or lose nitrogen when it is really melted.", "check_against_measurements": "None of these values has been checked against measurements.", "atoms_in_the_cell": {"Al": 3, "La": 7, "N": 18, "O": 30, "Si": 21}, "shows_crystalline_order": false, "formation_energy_ev_per_atom": -2.368, "r2scan_gap_ev": 3.477, "hse06_gap_ev": 4.529, "relaxation": {"converged": true, "steps": 7, "energy_change_ev": -0.151, "largest_force_left_ev_per_angstrom": 0.038}, "structure_from_the_learned_potential": {"cubic_cell_side_angstrom": 10.196, "positions_angstrom": {"Al": [[1.024, 1.304, 7.005], [2.15, 6.334, 1.98], [2.923, 7.017, 7.39]], "La": [[7.678, 9.787, 7.039], [4.845, 7.311, 4.095], [6.306, 2.921, 9.998], [7.023, 9.405, 1.017], [3.868, 3.401, 5.69], [7.747, 6.197, 8.636], [2.649, 3.671, 9.942]], "N": [[4.59, 8.043, 0.093], [1.433, 6.565, 3.796], [8.454, 4.725, 0.532], [4.976, 0.356, 9.181], [9.567, 8.751, 4.039], [4.88, 10.182, 2.043], [8.965, 6.602, 2.828], [0.068, 5.08, 5.92], [6.282, 2.5, 3.175], [1.1, 0.893, 5.202], [8.051, 4.021, 4.134], [1.289, 7.52, 6.694], [7.776, 4.355, 6.85], [0.402, 4.409, 8.888], [3.57, 1.805, 3.842], [9.126, 1.318, 3.162], [4.018, 8.493, 7.443], [9.786, 10.007, 0.84]], "O": [[0.008, 10.046, 7.418], [2.441, 9.65, 0.661], [0.062, 2.638, 0.808], [1.84, 3.214, 6.854], [3.3, 6.062, 8.811], [1.461, 10.149, 3.042], [0.913, 7.738, 1.564], [3.357, 9.443, 4.888], [3.422, 7.818, 2.371], [2.924, 5.819, 5.954], [1.064, 5.005, 1.19], [4.284, 0.972, 6.629], [5.679, 5.451, 9.666], [0.909, 8.322, 9.236], [7.826, 1.762, 5.528], [6.55, 8.474, 8.59], [7.37, 1.842, 8.048], [9.745, 2.545, 7.088], [6.845, 8.209, 3.314], [4.318, 2.879, 8.376], [7.927, 6.609, 5.242], [5.276, 4.87, 4.429], [8.973, 7.898, 7.684], [4.402, 2.615, 1.238], [6.566, 5.391, 2.306], [3.558, 5.623, 1.1], [7.807, 1.504, 0.814], [7.657, 7.218, 0.615], [2.301, 1.159, 8.317], [5.843, 9.165, 5.647]], "Si": [[1.327, 6.277, 5.495], [3.936, 1.271, 8.259], [3.804, 9.062, 1.334], [9.353, 1.345, 1.35], [10.046, 4.255, 0.312], [2.494, 0.556, 4.214], [8.546, 5.038, 5.475], [4.716, 1.643, 2.565], [0.313, 8.444, 7.709], [8.195, 7.637, 3.951], [7.981, 5.955, 1.586], [7.891, 2.282, 3.929], [6.441, 4.236, 3.477], [8.08, 2.713, 6.913], [4.369, 6.333, 10.047], [4.374, 9.577, 6.173], [0.458, 4.006, 7.269], [0.205, 7.495, 3.074], [4.979, 8.904, 8.825], [0.917, 9.084, 0.493], [0.077, 0.206, 3.953]]}}, "structure_relaxed_by_dft": {"cubic_cell_side_angstrom": 10.196, "positions_angstrom": {"Al": [[1.025, 1.289, 7.035], [2.134, 6.305, 1.954], [2.894, 7.029, 7.379]], "La": [[7.642, 9.82, 7.136], [4.836, 7.342, 4.085], [6.334, 2.964, 10.018], [7.015, 9.389, 1.051], [3.856, 3.391, 5.689], [7.797, 6.204, 8.682], [2.637, 3.667, 9.85]], "N": [[4.567, 8.025, 0.069], [1.439, 6.584, 3.781], [8.446, 4.723, 0.543], [5.064, 0.325, 9.076], [9.579, 8.749, 4.027], [4.858, 10.162, 2.034], [8.972, 6.602, 2.823], [0.074, 5.115, 5.933], [6.282, 2.488, 3.206], [1.129, 0.901, 5.225], [8.05, 4.03, 4.145], [1.279, 7.555, 6.671], [7.802, 4.358, 6.861], [0.377, 4.442, 8.911], [3.558, 1.809, 3.823], [9.137, 1.319, 3.17], [4.01, 8.485, 7.418], [9.769, 10.01, 0.822]], "O": [[10.192, 10.061, 7.443], [2.431, 9.639, 0.643], [0.037, 2.633, 0.8], [1.893, 3.32, 6.953], [3.286, 6.044, 8.781], [1.461, 10.133, 3.054], [0.904, 7.73, 1.555], [3.366, 9.423, 4.857], [3.415, 7.798, 2.363], [2.917, 5.842, 5.924], [1.063, 4.979, 1.208], [4.227, 0.978, 6.587], [5.645, 5.415, 9.626], [0.89, 8.315, 9.225], [7.862, 1.755, 5.548], [6.543, 8.376, 8.58], [7.45, 1.867, 8.085], [9.8, 2.568, 7.082], [6.849, 8.231, 3.344], [4.372, 2.853, 8.369], [7.912, 6.605, 5.238], [5.257, 4.86, 4.436], [8.96, 7.911, 7.649], [4.413, 2.587, 1.22], [6.547, 5.39, 2.337], [3.539, 5.602, 1.072], [7.78, 1.498, 0.852], [7.594, 7.197, 0.654], [2.326, 1.179, 8.335], [5.851, 9.214, 5.661]], "Si": [[1.334, 6.302, 5.478], [3.964, 1.259, 8.234], [3.79, 9.04, 1.318], [9.34, 1.341, 1.347], [10.039, 4.255, 0.335], [2.492, 0.553, 4.215], [8.558, 5.048, 5.48], [4.715, 1.631, 2.551], [0.293, 8.46, 7.701], [8.202, 7.628, 3.952], [7.959, 5.934, 1.609], [7.909, 2.287, 3.95], [6.44, 4.227, 3.502], [8.127, 2.723, 6.92], [4.355, 6.311, 10.027], [4.363, 9.584, 6.154], [0.461, 4.044, 7.289], [0.21, 7.506, 3.064], [4.981, 8.865, 8.803], [0.902, 9.083, 0.481], [0.09, 0.212, 3.973]]}}, "run_times": ["a learned potential's quench at 7 K/ps in LAMMPS, 4 melts to a run, 4 runs (398 atoms): 3,497 to 3,609 s each on 4 vCPUs (Intel Xeon).", "a learned potential's quench of 6 small cells in LAMMPS (79 atoms): 204 s on 4 vCPUs (AMD EPYC).", "r²SCAN relaxation, 6 runs (79 to 82 atoms): 32 to 79 s each on 16 vCPUs (AMD EPYC, Intel Xeon).", "r²SCAN single point, 6 runs (79 to 82 atoms): 5 to 22 s each on 16 vCPUs (AMD EPYC, Intel Xeon).", "HSE06 single point, 6 runs (79 to 82 atoms): 11 to 44 s each on 16 vCPUs (AMD EPYC, Intel Xeon)."]}